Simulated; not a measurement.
{"series": "Paramagnetic pairs with an interstitial Co in silicon, at the charge 0", "what_changes": "its partner (a small v is a vacancy)", "about": "These values are gathered from the members' own records, and the series may have further members that aren't given here. A pair of members is compared in the methods that have both. The methods disagree on it if two put it in opposite orders, each by more than any stated margin, and it's otherwise too close to tell if one is within that margin. Signs are counted likewise. A percentage is null where the mean size is within the margin. Agreement between methods doesn't show that they're right.", "quantities": [{"quantity": "the principal hyperfine coupling of ²⁹Si, for the shell and along the axis where it's largest in HSE06, in MHz", "methods_and_checks": ["These are calculated by DFT in VASP, in HSE06, a dielectric-dependent PBE0, r²SCAN and PBEsol, all at HSE06's static structure, with no spin–orbit coupling. Even in the hybrids, a small isotropic part can be off by tens of per cent or more for that reason, as each record's tests on radicals show. Each cell has one k-point. For the same spin density a coupling goes as 1/S. Against measured couplings, HSE06's median error in size was 7% for nuclei other than transition-metal guests' own, which passed our check, and 39% for those, which missed it: d³ and d⁵ ions were too small, and the d⁷ and d⁸ ions of Co, Ni and Cu too large."], "members": [{"member": "Al_Si, S = 1", "HSE06": -16.5, "DD-PBE0": -22.3, "r²SCAN": -21.4, "PBEsol": -26.0}, {"member": "B_Si, S = 1", "note": "In PBEsol this coupling differs between the one k-point and a mesh by 10% of the larger.", "HSE06": -13.6, "DD-PBE0": -15.3, "r²SCAN": -14.5, "PBEsol": -14.7}, {"member": "C_Si, S = 1/2", "HSE06": -13.7, "DD-PBE0": -14.9, "r²SCAN": -17.3, "PBEsol": -15.3}, {"member": "Ga_Si, S = 1", "HSE06": -15.2, "DD-PBE0": -21.0, "r²SCAN": -19.3, "PBEsol": -24.2}, {"member": "In_Si, S = 1", "HSE06": -16.8, "DD-PBE0": -23.7, "r²SCAN": -23.0, "PBEsol": -27.8}, {"member": "Zn_Si, S = 1/2", "note": "another state is close; has opposed spins", "HSE06": 129.0, "DD-PBE0": 66.0, "r²SCAN": 84.9, "PBEsol": 18.4}], "agreement": {"margin": 1.0, "all methods": {"on_each_member's_sign": {"agree": 6, "disagree": 0}, "on_each_pair's_order": {"agree": 13, "disagree": 0, "too_close_to_tell": 2}}, "DD-PBE0 against HSE06": {"on_each_member's_sign": {"agree": 6, "disagree": 0}, "on_each_pair's_order": {"agree": 13, "disagree": 0, "too_close_to_tell": 2}, "mean_difference": -14.1, "mean_absolute_difference_as_percent_of_the_mean_size": 41.2, "mean_absolute_difference_in_changes_between_members_as_percent_of_their_mean_size": 43.9}, "r²SCAN against HSE06": {"on_each_member's_sign": {"agree": 6, "disagree": 0}, "on_each_pair's_order": {"agree": 13, "disagree": 0, "too_close_to_tell": 2}, "mean_difference": -10.6, "mean_absolute_difference_as_percent_of_the_mean_size": 31.2, "mean_absolute_difference_in_changes_between_members_as_percent_of_their_mean_size": 30.4}, "PBEsol against HSE06": {"on_each_member's_sign": {"agree": 6, "disagree": 0}, "on_each_pair's_order": {"agree": 13, "disagree": 0, "too_close_to_tell": 2}, "mean_difference": -23.8, "mean_absolute_difference_as_percent_of_the_mean_size": 69.7, "mean_absolute_difference_in_changes_between_members_as_percent_of_their_mean_size": 77.9}}}]}